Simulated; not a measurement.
{"material": "I4/mcm Mo₂B(001) on Cmc2₁ BaMgF₄(010)", "family": "metals on semiconductors and insulators", "design": {"substrate": "BaMgF4", "film": "Mo2B", "fit": 1}, "method": "One abrupt interface between two stoichiometric slabs in vacuum, at 0 K, with the film strained to the substrate. Indices are on the axes of each space group's standard setting. Each crystal was relaxed beforehand in r²SCAN+rVV10 in VASP. The learned potential PET-MAD ranked its faces and endings, and with D3 chose the arrangement, and but for magnetic metals and some other magnets set the film's thinning and inner displacements and each slab's far face, which DFT holds as they are. r²SCAN+rVV10 in our DFT code (PAW, 480 eV, dipole correction) relaxed up to 6 Å on each side of the interface, and the same atoms of each slab alone, for up to three pairs of endings. The values are those of the pair with the highest work of separation less the cost of its two cuts, which is the potential's less what the bare slabs gain in DFT. Band edges are those of the unstrained bulk crystals in HSE06, plus any spin–orbit shift from r²SCAN in VASP, lined up by the atoms' potentials in each slab's middle, and followed to the interface along any field there.", "check_against_measurements": {"summary": "The barriers were compared with published measurements on 249 pairs, whatever face was measured and with a pair's two barriers related by its measured gap, and were 0.45 eV off for electrons and 0.53 for holes (root mean square), with the largest misses on wide gaps. Their differences between two substrates under one metal beat predicting none, though for electrons only narrowly without the gaps of over 5 eV, but those between two metals on one substrate didn't: they were 0.44 eV off against 0.38, though 70% of those measured at 0.2 eV or more had the right sign. The works were compared with those of 62 pairs, mostly from liquid drops on ceramics or glass and then raised by 28% (the median by which the solid metals' calculated surface energies exceed their liquids' measured surface tensions), and were 0.76 J/m² too high on average, most of all on nitrides, SiC and diamond, and their differences were worse than predicting none (1.04 against 0.54 J/m²). The dipole is unchecked. Where two metals' barriers were calculated to differ by 0.65 eV or more, the measured difference was typically a third of that, so a ranking of metals is the calculation's, and may not hold in real contacts. The 25 electron barriers that were calculated at 0.6 eV or less, with 1.5 eV or more for holes, were 0.5 eV too low on average. About a fifth of the library was added after this comparison: most of its magnets, ordered alloys and semimetals, every crystal of over 24 atoms, and those with Pr, Nd or a noble gas. Eleven electron barriers with those metals, seven of them Cr's, were then 0.77 eV off, or 0.43 without Cr on BN, which was 2.2 eV too low. Three more were stopped unfinished.", "properties": {"electron barrier": {"bar": "missed, with an error in a change of substrate of 0.63 eV, against a bar of 0.40 and 1.31 for predicting no change", "least_change_taken_as_resolved": "0.65 eV"}, "hole barrier": {"bar": "missed, with an error in a change of substrate of 0.80 eV, against a bar of 0.40 and 1.71 for predicting no change", "least_change_taken_as_resolved": "0.8 eV"}}, "failed": {"a barrier's change between two metals on one substrate": "an error of 0.44 eV, against a bar of 0.40 and 0.38 for predicting no change", "work of separation": "an error in a change of 1.04 J/m², against a bar of 0.45 and 0.54 for predicting no change"}}, "known_limit": "Against measurements of liquid metals on crystals with a gap, this method's works of separation did worse than predicting no change. They are those of ideal, clean faces, and can be many times the measured ones, above all on diamond, SiC and nitrides. Our DFT code often warns that a k-mesh, which is shifted off Γ, lacks the crystal's symmetry. For 107 bulk crystals with that warning, the HSE06 gaps were within 0.1 eV of VASP's. Its effect on the slabs is untested.", "warnings": ["Nothing tests how far the two crystals would react in time, or whether this interface could be grown. Other faces, endings or oxygen contents can give very different values."], "substrate": {"formula": "BaMgF4", "space_group": "Cmc2_1", "lattice_lengths_A": [4.108, 14.245, 5.765], "face": "(010)", "cells_in_the_ending": 1, "outer_planes_before_relaxing": "F, F at 0.4 Å, Ba at 0.7 Å, MgF at 1.6 Å", "on_the_relaxed_bare_face": "each element's outermost atom lies at a depth of 0.0 Å for F, 0.9 Å for Ba and 1.4 Å for Mg", "hse06_gap_eV": 9.46, "r2scan_rvv10_gap_without_spin_orbit_coupling_eV": 8.11, "spin_orbit_coupling_included": true, "bare_ionisation_energy_eV": 10.18, "bare_electron_affinity_eV": 0.72}, "film": {"formula": "Mo2B", "space_group": "I4/mcm", "lattice_lengths_A": [5.533, 5.533, 4.753], "face": "(001)", "cells_in_the_ending": 1, "outer_planes_before_relaxing": "Mo₄, B₂ at 1.2 Å, Mo₄ at 2.4 Å", "on_the_relaxed_bare_face": "each element's outermost atom lies at a depth of 0.0 Å for Mo and 0.9 Å for B", "note": "The lattice lengths are the unstrained crystal's, and the bare levels the strained film's.", "bare_work_function_eV": 4.91}, "fit": "3 cells of Mo₂B(001) on 4 of BaMgF₄(010), with [010] along [001], in 94.7 Å² and 234 atoms; the film is strained by +4.2% and −1.0% in the plane and −1.3% along its normal", "values": {"electron_barrier_eV": 2.2, "hole_barrier_eV": 7.27, "work_of_separation_J_per_m2": 0.65, "shortest_distance_across_A": 2.27, "interface_dipole_eV": 1.99}, "standard_errors": {}, "definitions": {"electron_barrier_eV": "The substrate's conduction edge less the Fermi level.", "hole_barrier_eV": "The Fermi level less the substrate's valence edge.", "work_of_separation_J_per_m2": "The energy to part the interface into two relaxed slabs, with the film still strained.", "shortest_distance_across_A": "The shortest distance between an atom of the substrate and one of the film.", "interface_dipole_eV": "How far joining raises the film's levels against the substrate's, from where a common vacuum level puts them."}, "search": ["the learned potential PET-MAD, with D3's dispersion, relaxed 30 placings of 3 pairs of endings, and has a work of separation of 0.78 J/m² for this one", "BaMgF₄ ends, before relaxing and in one cell of its face, in F, F at 0.4 Å, Ba at 0.7 Å, MgF at 1.6 Å", "Mo₂B ends, before relaxing and in one cell of its face, in Mo₄, B₂ at 1.2 Å, Mo₄ at 2.4 Å"], "other_endings": ["in the same DFT with Mo₂B ending in B, Mo₄ at 1.2 Å, B₂ at 2.4 Å (the cut goes through a plane of B₂, and leaves it partly filled, with B), which ranks 0.17 J/m² behind: electron barrier 2.76 eV, hole barrier 6.70 eV, dipole +1.46 eV and work of separation 0.52 J/m², with a bare work function of 4.94 eV for Mo₂B and Mo–F nearest across (its joined cell's furthest atom, of B, moved 0.59 Å)", "in the same DFT with Mo₂B ending in B₂, Mo₄ at 1.2 Å, B₂ at 2.4 Å, which ranks 0.30 J/m² behind: electron barrier 3.87 eV, hole barrier 5.60 eV, dipole +0.57 eV and work of separation 0.38 J/m², with a bare work function of 5.16 eV for Mo₂B and B–F nearest across (its joined cell's furthest atom, of B, moved 0.59 Å)"], "bonding": "shortest distance across 2.27 Å (Mo–F, the film's atom first); contacts within 1.17 times their covalent radii and 0.7 Å of both atoms' shortest: Mo–F 4.2 per nm² at 2.27–2.46 Å, Mo–Ba 4.2 per nm² at 3.37–3.80 Å", "structure": {"cell_A": [[0.0, 5.765, 0.0], [-16.434, 0.0, 0.0], [0.0, 0.0, 46.08]], "symbols": "F F Ba Mg F F F F Mg Ba F F F F Ba Mg F F F F Mg Ba F F F F Ba Mg F F F F Mg Ba F F F F Ba Mg F F F F Mg Ba F F F F Ba Mg F F F F Mg Ba F F F F Ba Mg F F F F Mg Ba F F F F Ba Mg F F F F Mg Ba F F F F Ba Mg F F F F Mg Ba F F F F Ba Mg F F F F Mg Ba F F F F Ba Mg F F F F Mg Ba F F F F Ba Mg F F F F Mg Ba F F F F Ba Mg F F F F Mg Ba F F B B Mo Mo Mo Mo B B Mo Mo Mo Mo B B Mo Mo Mo Mo B B Mo Mo Mo Mo B B Mo Mo Mo Mo B B Mo Mo Mo Mo B B Mo Mo Mo Mo B B Mo Mo Mo Mo B B Mo Mo Mo Mo B B Mo Mo Mo Mo B B Mo Mo Mo Mo B B Mo Mo Mo Mo B B Mo Mo Mo Mo B B Mo Mo Mo Mo B B Mo Mo Mo Mo", "substrate_atoms": 144, "positions_from_the_learned_potential_A": [[-10.27, 4.31, 7.09], [-10.27, 1.43, 7.46], [-12.33, 2.89, 7.95], [-10.27, 5.61, 8.53], [-12.33, 5.57, 8.7], [-10.27, 3.89, 9.61], [-10.27, 0.96, 10.16], [-12.32, 2.66, 10.99], [-10.27, 2.69, 11.13], [-12.33, 5.75, 11.96], [-10.27, 4.2, 12.32], [-10.27, 1.51, 12.69], [-12.33, 4.4, 14.21], [-8.22, 1.32, 14.58], [-10.27, 2.87, 14.94], [-12.33, 5.57, 15.76], [-10.27, 5.54, 15.89], [-12.33, 3.82, 16.69], [-12.33, 0.94, 17.33], [-10.27, 2.66, 18.13], [-12.33, 2.69, 18.26], [-10.27, 5.75, 19.08], [-12.33, 4.2, 19.44], [-8.22, 1.51, 19.81], [-10.27, 4.4, 21.33], [-10.27, 1.32, 21.7], [-12.33, 2.88, 21.96], [-10.28, 5.59, 22.87], [-12.32, 5.55, 23.01], [-10.28, 3.99, 24.04], [-10.3, 1.05, 24.42], [-8.21, 2.66, 25.31], [-10.25, 2.71, 25.53], [-8.21, 5.59, 25.89], [-10.24, 4.22, 26.77], [-10.12, 1.44, 26.97], [-6.16, 4.31, 7.09], [-6.16, 1.43, 7.46], [-8.22, 2.89, 7.95], [-6.16, 5.61, 8.53], [-8.22, 5.57, 8.7], [-6.16, 3.89, 9.61], [-6.16, 0.96, 10.16], [-8.22, 2.66, 10.99], [-6.16, 2.69, 11.13], [-8.22, 5.75, 11.96], [-6.16, 4.2, 12.32], [-6.16, 1.51, 12.69], [-8.22, 4.4, 14.21], [-4.11, 1.32, 14.58], [-6.16, 2.87, 14.94], [-8.22, 5.57, 15.76], [-6.16, 5.54, 15.89], [-8.22, 3.82, 16.69], [-8.22, 0.94, 17.33], [-6.16, 2.66, 18.13], [-8.22, 2.69, 18.26], [-6.16, 5.75, 19.08], [-8.22, 4.2, 19.44], [-4.11, 1.51, 19.81], [-6.16, 4.4, 21.33], [-6.16, 1.32, 21.7], [-8.22, 2.88, 21.96], [-6.15, 5.58, 22.86], [-8.21, 5.54, 23.01], [-6.11, 4.0, 24.09], [-6.11, 1.04, 24.38], [-4.1, 2.64, 25.5], [-6.17, 2.63, 25.54], [-4.11, 5.52, 25.95], [-6.29, 4.02, 26.84], [-6.2, 1.2, 26.89], [-2.05, 4.31, 7.09], [-2.05, 1.43, 7.46], [-4.11, 2.89, 7.95], [-2.05, 5.61, 8.53], [-4.11, 5.57, 8.7], [-2.05, 3.89, 9.61], [-2.05, 0.96, 10.16], [-4.11, 2.66, 10.99], [-2.05, 2.69, 11.13], [-4.11, 5.75, 11.96], [-2.05, 4.2, 12.32], [-2.05, 1.51, 12.69], [-4.11, 4.4, 14.21], [-0.0, 1.32, 14.58], [-2.05, 2.87, 14.94], [-4.11, 5.57, 15.76], [-2.05, 5.54, 15.89], [-4.11, 3.82, 16.69], [-4.11, 0.94, 17.33], [-2.05, 2.66, 18.13], [-4.11, 2.69, 18.26], [-2.05, 5.75, 19.08], [-4.11, 4.2, 19.44], [-0.0, 1.51, 19.81], [-2.05, 4.4, 21.33], [-2.05, 1.32, 21.7], [-4.11, 2.87, 21.96], [-2.07, 5.58, 22.86], [-4.11, 5.53, 23.0], [-2.09, 3.97, 24.07], [-2.1, 1.02, 24.4], [-0.01, 2.65, 25.31], [-2.04, 2.62, 25.53], [-0.0, 5.59, 25.88], [-1.99, 4.07, 26.8], [-2.0, 1.2, 26.94], [-14.38, 4.31, 7.09], [-14.38, 1.43, 7.46], [-0.0, 2.89, 7.95], [-14.38, 5.61, 8.53], [-0.0, 5.57, 8.7], [-14.38, 3.89, 9.61], [-14.38, 0.96, 10.16], [-16.43, 2.66, 10.99], [-14.38, 2.69, 11.13], [-16.43, 5.75, 11.96], [-14.38, 4.2, 12.32], [-14.38, 1.51, 12.69], [-16.43, 4.4, 14.21], [-12.33, 1.32, 14.58], [-14.38, 2.87, 14.94], [-16.43, 5.57, 15.76], [-14.38, 5.54, 15.89], [-16.43, 3.82, 16.69], [-16.43, 0.94, 17.33], [-14.38, 2.66, 18.13], [-16.43, 2.69, 18.26], [-14.38, 5.75, 19.08], [-16.43, 4.2, 19.44], [-12.33, 1.51, 19.81], [-14.38, 4.4, 21.33], [-14.38, 1.32, 21.7], [-16.43, 2.88, 21.97], [-14.37, 5.59, 22.86], [-0.01, 5.54, 23.01], [-14.37, 3.95, 23.98], [-14.35, 1.03, 24.39], [-12.32, 2.7, 25.44], [-14.39, 2.7, 25.48], [-12.33, 5.64, 25.97], [-14.42, 4.22, 26.69], [-14.44, 1.37, 26.9], [-8.22, 5.62, 38.99], [-10.96, 2.73, 38.99], [-10.03, 4.63, 38.34], [-6.4, 0.84, 38.34], [-9.15, 1.75, 38.34], [-7.29, 3.72, 38.34], [-10.96, 2.73, 37.16], [-8.22, 5.62, 37.16], [-7.29, 1.75, 36.03], [-9.14, 3.73, 36.03], [-6.41, 4.63, 36.03], [-10.03, 0.84, 36.03], [-8.22, 5.62, 34.85], [-10.96, 2.73, 34.86], [-10.03, 4.65, 33.67], [-6.4, 0.82, 33.67], [-9.12, 1.76, 33.68], [-7.32, 3.71, 33.68], [-10.97, 2.73, 32.58], [-8.22, 5.62, 32.4], [-7.27, 1.78, 31.32], [-9.18, 3.69, 31.31], [-6.38, 4.59, 31.34], [-10.06, 0.88, 31.33], [-8.22, 5.62, 30.36], [-10.93, 2.8, 30.02], [-9.88, 4.68, 29.02], [-6.56, 0.76, 29.01], [-9.16, 1.52, 29.03], [-7.27, 3.93, 29.03], [-2.74, 5.62, 38.99], [-5.48, 2.73, 38.99], [-4.55, 4.63, 38.34], [-0.93, 0.84, 38.34], [-3.67, 1.75, 38.34], [-1.81, 3.72, 38.34], [-5.48, 2.73, 37.16], [-2.74, 5.62, 37.16], [-1.82, 1.75, 36.03], [-3.67, 3.73, 36.03], [-0.93, 4.63, 36.03], [-4.55, 0.84, 36.03], [-2.74, 5.62, 34.85], [-5.48, 2.73, 34.86], [-4.58, 4.65, 33.7], [-0.9, 0.83, 33.69], [-3.65, 1.76, 33.7], [-1.82, 3.69, 33.67], [-5.47, 2.73, 32.58], [-2.75, 5.62, 32.6], [-1.84, 1.71, 31.34], [-3.66, 3.74, 31.34], [-0.97, 4.67, 31.31], [-4.55, 0.85, 31.32], [-2.71, 5.57, 30.0], [-5.52, 2.66, 30.02], [-4.56, 4.62, 29.19], [-0.95, 1.06, 29.06], [-3.65, 1.79, 29.16], [-1.67, 3.65, 29.01], [-13.7, 5.62, 38.99], [-16.43, 2.73, 38.99], [-15.51, 4.63, 38.34], [-11.88, 0.84, 38.34], [-14.62, 1.75, 38.34], [-12.77, 3.72, 38.34], [-16.43, 2.73, 37.16], [-13.7, 5.62, 37.16], [-12.77, 1.75, 36.03], [-14.62, 3.73, 36.03], [-11.88, 4.63, 36.03], [-15.51, 0.84, 36.03], [-13.7, 5.62, 34.85], [-0.0, 2.73, 34.86], [-15.54, 4.64, 33.69], [-11.86, 0.83, 33.7], [-14.62, 1.77, 33.68], [-12.79, 3.7, 33.7], [-0.0, 2.74, 32.39], [-13.68, 5.62, 32.6], [-12.79, 1.74, 31.33], [-14.59, 3.77, 31.35], [-11.89, 4.62, 31.33], [-15.48, 0.8, 31.32], [-13.73, 5.7, 30.01], [-0.01, 2.73, 30.38], [-15.48, 4.44, 29.1], [-11.87, 0.84, 29.18], [-14.8, 1.84, 29.0], [-12.79, 3.71, 29.16]], "relaxed_positions_A": [[-10.27, 4.31, 7.09], [-10.27, 1.43, 7.46], [-12.33, 2.89, 7.95], [-10.27, 5.61, 8.53], [-12.33, 5.57, 8.7], [-10.27, 3.89, 9.61], [-10.27, 0.96, 10.16], [-12.32, 2.66, 10.99], [-10.27, 2.69, 11.13], [-12.33, 5.75, 11.96], [-10.27, 4.2, 12.32], [-10.27, 1.51, 12.69], [-12.33, 4.4, 14.21], [-8.22, 1.32, 14.58], [-10.27, 2.87, 14.94], [-12.33, 5.57, 15.76], [-10.27, 5.54, 15.89], [-12.33, 3.82, 16.69], [-12.33, 0.94, 17.33], [-10.27, 2.66, 18.13], [-12.33, 2.69, 18.26], [-10.27, 5.75, 19.08], [-12.33, 4.2, 19.44], [-8.22, 1.51, 19.81], [-10.27, 4.4, 21.33], [-10.27, 1.32, 21.7], [-12.32, 2.86, 22.08], [-10.29, 5.59, 22.89], [-12.32, 5.54, 22.98], [-10.26, 3.88, 23.89], [-10.31, 1.0, 24.45], [-8.21, 2.66, 25.17], [-10.25, 2.74, 25.5], [-8.21, 5.66, 25.9], [-10.25, 4.32, 26.62], [-10.06, 1.57, 27.04], [-6.16, 4.31, 7.09], [-6.16, 1.43, 7.46], [-8.22, 2.89, 7.95], [-6.16, 5.61, 8.53], [-8.22, 5.57, 8.7], [-6.16, 3.89, 9.61], [-6.16, 0.96, 10.16], [-8.22, 2.66, 10.99], [-6.16, 2.69, 11.13], [-8.22, 5.75, 11.96], [-6.16, 4.2, 12.32], [-6.16, 1.51, 12.69], [-8.22, 4.4, 14.21], [-4.11, 1.32, 14.58], [-6.16, 2.87, 14.94], [-8.22, 5.57, 15.76], [-6.16, 5.54, 15.89], [-8.22, 3.82, 16.69], [-8.22, 0.94, 17.33], [-6.16, 2.66, 18.13], [-8.22, 2.69, 18.26], [-6.16, 5.75, 19.08], [-8.22, 4.2, 19.44], [-4.11, 1.51, 19.81], [-6.16, 4.4, 21.33], [-6.16, 1.32, 21.7], [-8.22, 2.87, 22.09], [-6.13, 5.56, 22.87], [-8.21, 5.56, 23.01], [-6.11, 3.83, 23.87], [-6.09, 0.95, 24.42], [-4.1, 2.63, 25.41], [-6.16, 2.63, 25.47], [-4.11, 5.57, 26.16], [-6.24, 4.17, 26.56], [-6.27, 1.32, 26.94], [-2.05, 4.31, 7.09], [-2.05, 1.43, 7.46], [-4.11, 2.89, 7.95], [-2.05, 5.61, 8.53], [-4.11, 5.57, 8.7], [-2.05, 3.89, 9.61], [-2.05, 0.96, 10.16], [-4.11, 2.66, 10.99], [-2.05, 2.69, 11.13], [-4.11, 5.75, 11.96], [-2.05, 4.2, 12.32], [-2.05, 1.51, 12.69], [-4.11, 4.4, 14.21], [0.0, 1.32, 14.58], [-2.05, 2.87, 14.94], [-4.11, 5.57, 15.76], [-2.05, 5.54, 15.89], [-4.11, 3.82, 16.69], [-4.11, 0.94, 17.33], [-2.05, 2.66, 18.13], [-4.11, 2.69, 18.26], [-2.05, 5.75, 19.08], [-4.11, 4.2, 19.44], [0.0, 1.51, 19.81], [-2.05, 4.4, 21.33], [-2.05, 1.32, 21.7], [-4.11, 2.85, 22.08], [-2.08, 5.57, 22.88], [-4.1, 5.54, 22.95], [-2.1, 3.87, 23.94], [-2.11, 0.96, 24.45], [-0.02, 2.64, 25.19], [-2.05, 2.63, 25.52], [-0.01, 5.65, 25.95], [-1.98, 4.12, 26.73], [-2.0, 1.3, 27.01], [-14.38, 4.31, 7.09], [-14.38, 1.43, 7.46], [-0.0, 2.89, 7.95], [-14.38, 5.61, 8.53], [-0.0, 5.57, 8.7], [-14.38, 3.89, 9.61], [-14.38, 0.96, 10.16], [-16.43, 2.66, 10.99], [-14.38, 2.69, 11.13], [-16.43, 5.75, 11.96], [-14.38, 4.2, 12.32], [-14.38, 1.51, 12.69], [-16.43, 4.4, 14.21], [-12.33, 1.32, 14.58], [-14.38, 2.87, 14.94], [-16.43, 5.57, 15.76], [-14.38, 5.54, 15.89], [-16.43, 3.82, 16.69], [-16.43, 0.94, 17.33], [-14.38, 2.66, 18.13], [-16.43, 2.69, 18.26], [-14.38, 5.75, 19.08], [-16.43, 4.2, 19.44], [-12.33, 1.51, 19.81], [-14.38, 4.4, 21.33], [-14.38, 1.32, 21.7], [-16.43, 2.86, 22.09], [-14.36, 5.57, 22.88], [-0.01, 5.55, 23.02], [-14.38, 3.79, 23.78], [-14.34, 0.97, 24.43], [-12.31, 2.68, 25.32], [-14.39, 2.71, 25.41], [-12.32, 5.8, 26.17], [-14.36, 4.34, 26.38], [-14.52, 1.52, 26.94], [-8.26, 5.75, 39.18], [-10.99, 2.87, 39.18], [-10.07, 4.76, 38.53], [-6.44, 0.98, 38.53], [-9.18, 1.88, 38.53], [-7.33, 3.86, 38.53], [-10.99, 2.87, 37.35], [-8.26, 5.75, 37.35], [-7.33, 1.88, 36.22], [-9.18, 3.86, 36.22], [-6.44, 4.76, 36.22], [-10.07, 0.97, 36.22], [-8.25, 5.75, 35.04], [-10.99, 2.87, 35.04], [-10.06, 4.77, 33.87], [-6.46, 0.96, 33.88], [-9.16, 1.87, 33.88], [-7.35, 3.87, 33.88], [-11.0, 2.87, 32.81], [-8.26, 5.75, 32.6], [-7.27, 1.9, 31.51], [-9.22, 3.82, 31.51], [-6.41, 4.7, 31.55], [-10.1, 1.03, 31.52], [-8.26, 5.76, 30.54], [-10.96, 2.92, 30.22], [-9.92, 4.79, 29.24], [-6.62, 0.86, 29.16], [-9.17, 1.74, 29.22], [-7.34, 3.96, 29.31], [-2.78, 5.75, 39.18], [-5.52, 2.87, 39.18], [-4.59, 4.76, 38.53], [-0.96, 0.98, 38.53], [-3.7, 1.88, 38.53], [-1.85, 3.86, 38.53], [-5.52, 2.87, 37.35], [-2.78, 5.75, 37.35], [-1.85, 1.88, 36.22], [-3.7, 3.86, 36.22], [-0.97, 4.76, 36.22], [-4.59, 0.97, 36.22], [-2.78, 5.75, 35.04], [-5.52, 2.87, 35.04], [-4.6, 4.76, 33.9], [-0.94, 0.99, 33.87], [-3.7, 1.87, 33.9], [-1.84, 3.85, 33.87], [-5.51, 2.86, 32.82], [-2.78, 5.75, 32.8], [-1.89, 1.84, 31.52], [-3.7, 3.88, 31.54], [-1.01, 4.81, 31.49], [-4.59, 1.0, 31.51], [-2.75, 5.71, 30.19], [-5.55, 2.77, 30.18], [-4.61, 4.76, 29.41], [-0.98, 1.15, 29.25], [-3.69, 1.91, 29.34], [-1.71, 3.8, 29.21], [-13.73, 5.75, 39.18], [-16.47, 2.87, 39.18], [-15.54, 4.76, 38.53], [-11.92, 0.98, 38.53], [-14.66, 1.88, 38.53], [-12.81, 3.86, 38.53], [-16.47, 2.87, 37.35], [-13.73, 5.75, 37.35], [-12.81, 1.88, 36.22], [-14.66, 3.86, 36.22], [-11.92, 4.76, 36.22], [-15.55, 0.97, 36.22], [-13.73, 5.75, 35.04], [-0.04, 2.87, 35.04], [-15.58, 4.76, 33.88], [-11.91, 0.98, 33.9], [-14.68, 1.9, 33.87], [-12.81, 3.86, 33.91], [-0.04, 2.88, 32.59], [-13.73, 5.76, 32.83], [-12.81, 1.87, 31.53], [-14.62, 3.92, 31.56], [-11.92, 4.75, 31.54], [-15.49, 0.97, 31.5], [-13.76, 5.86, 30.17], [-0.04, 2.87, 30.55], [-15.54, 4.66, 29.34], [-11.9, 0.98, 29.37], [-14.83, 2.06, 29.13], [-12.82, 3.85, 29.39]], "largest_force_eV_per_A": 0.071}, "run_times": ["structure search with the learned potential PET-MAD and D3 (234 atoms): 414 s on 16 vCPUs (AMD EPYC).", "r²SCAN+rVV10 potentials and edges of a bulk crystal in our DFT code (12 atoms): 6 s on 16 vCPUs (AMD EPYC).", "HSE06 band edges of a bulk crystal in our DFT code (12 atoms): 13 s on 16 vCPUs (AMD EPYC).", "r²SCAN+rVV10 relaxation of a slab in our DFT code, 7 runs (90 to 234 atoms): 105 to 2,044 s each on 16 vCPUs (AMD EPYC).", "r²SCAN+rVV10 single point of a slab in our DFT code, 3 runs (234 atoms): 226 to 339 s each on 60 vCPUs (AMD EPYC, Intel Xeon).", "r²SCAN+rVV10 single point of a slab in our DFT code, 4 runs (90 to 144 atoms): 35 to 208 s each on 16 vCPUs (AMD EPYC, Intel Xeon)."]}